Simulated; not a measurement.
{"film": "amorphous In–Ga–Zn oxide (In:Ga:Zn = 4:1:1)", "defect": "an added O₂ molecule", "series": "O₂ molecules in amorphous In–Ga–Zn oxide (In:Ga:Zn = 4:1:1), from site to site", "method": "Plane-wave PAW DFT in our DFT code, at the one k-point (¼, ¼, ¼) and at the film's own fixed lattice. r²SCAN found the structures, with the middle of a smooth cutoff at 330 eV in the searches and then at 540 eV. HSE06, DD-PBE0 and HISS are single points at those structures, at 510 eV. DD-PBE0 has 1/ε∞ = 0.257 of exact exchange, by the film's calculated ε∞, and HISS is a double range-separated hybrid. An even number of electrons was relaxed without spin, and then tested for a lower magnetic state in r²SCAN, but not in the hybrids. \"HSE06, relaxed\" is no single point, but has each structure converged again in HSE06. At each charge DFT relaxed starting structures about the site. Where a first round of those gave a form of the wanted sort, with an even number of electrons, a learned potential proposed more. The lowest form of that sort was taken, which needn't be the lowest in the cell. Where hops were searched, it then settled, step by step, into any lower minimum that it reaches with its charge kept, either over less than 0.2 eV or, if that minimum is no hop away, by a way no higher than its lowest hop. The film wasn't annealed about it. The two added O stay bonded: as a molecule at 0, a superoxide at −1 and a peroxide at −2. Unlike other even forms, the molecule was relaxed with spin, as a triplet, and has to keep at least 1.4 of its spin of 2 on its own atoms. Two separate added O may lie lower, and so may the charge −4, as two oxide ions. The first starts lay within about 3.5 Å of the chosen O, and were followed wherever they relaxed to. No dispersion correction was added, which would lower a molecule's energy in the film. Its turning and rattling are treated as harmonic vibrations, which is crude in a wide void. A hop moves the defect by over 1.5 Å, or changes which anions are bonded to each other. It keeps its charge all the way, and in r²SCAN has a barrier back of at least 0.15 eV. Ways on which the charge leaves for a band weren't aimed at, and don't count. A hop may only cross the void that it's in, and leaving that can take several times as much, so the lowest doesn't show how mobile it is. It starts beside its cell's widest void, so the barriers to leaving that are probably higher than those between narrower places. Only the triplet's moves to other voids were aimed at, and at most sites only to those in which the molecule has at least 1.6 of its spin. That shuts out narrow voids, and any where it shares its spin with the film's O. A way counts if it keeps 1.4 at every minimum, though it may have less at a saddle. Splitting, or bonding to the film's O as a singlet, may be easier. A hop's barrier is r²SCAN's highest saddle over the start, with no zero-point energy or correction for images. Where it has several, those within 0.1 eV of that one were tested too, and some lower ones, as where its prefactor is large. Its rate adds the waiting time over any of them that lengthens the wait by a quarter or more in some method. An untested one may still be the slowest. A rate is along that one way, and counts no time in any minimum but the start. A hop's end may fall further. A single hop may be undone, so these aren't the activation energies of diffusion. Climbing-image nudged elastic bands (NEBs) ran towards the likeliest neighbouring minima. A saddle was sought at each hump, and any that converged was relaxed down both sides, until saddles, or NEBs with no hump, joined the two ends, or a few rounds had run. The lowest hops found are given, with each sort of end in turn. Rates are from harmonic transition-state theory with quantum modes and no thermal expansion, times Skodje and Truhlar's tunnelling factor for a parabolic barrier. A prefactor is one saddle's rate divided by exp(−barrier/kT), so it includes the zero-point energy, which the barrier leaves out. Every method's rate has r²SCAN's prefactor, in which any other mode within 15 cm⁻¹ of zero counts as 15. The modes are the whole cell's, at the lower cutoff. Structures and charges are r²SCAN's. A way that was still unjoined after a few rounds of NEBs was dropped, unless those put it under every joined hop, in which case more were run. In, Ga and Zn count as bonded to O, F or N within 2.65, 2.35 and 2.5 Å, and to Cl within 0.35 more. Two anions are bonded within 2.1 Å, or 2.3 with Cl. A metal's count of O leaves out an added O₂. Its bond to O is broken or made if it passes that length by 0.15 Å on both sides.", "film's_making": "The film is modelled by 7 cubic, periodic and stoichiometric cells of 174 atoms, with no surface and no hydrogen of their own. A learned potential cooled each from a melt, at 10 K/ps from 1,900 to 700 K, at no pressure. 1 more of this film's cells was dropped for beginning to crystallise. r²SCAN relaxed the cells to zero pressure, though a cube keeps a shear stress of about 1 GPa, and aged them: it put a vacancy (neutral, and +2) or a proton at each O, or a hydride beside each metal atom, relaxed, undid that and relaxed again, and kept any form that was over 0.04 eV lower with no O–O or metal–metal bond. A wider search can still find lower ones. A sputtered or ALD film isn't made so, and its structure may differ.", "known_errors": "At 14 sites of seven such defects in two compositions, r²SCAN's search was repeated with about twice the starts and paths. Two, of F and Cl in an O's place, found lower starts and hadn't ended. Of the others' 14 lowest barriers, eight stayed within 0.05 eV, and six fell, by 3 to 23%, so a lower hop is often missed. Converged again in cells four times as large, in r²SCAN at the lower cutoff, 13 barriers moved by 0.06 eV (root mean square; 4% of their mean), and one of them by about 20%. Another, which moves 26 atoms, didn't converge there. At the same structures, 94 r²SCAN barriers, none of them O₂'s, differed in VASP by 0.05 eV (root mean square; 4% of their mean), and the oxide ion's by 9%. Against the RPA at the same structures, 131 barriers of F, Cl, N₂ and the oxide ion differed by 8% in r²SCAN, 4% in HSE06, 5% in DD-PBE0 and 14% in HISS (root mean squares, over their mean of 1.3 eV). These defects' prefactors weren't tested, and nor was the harmonic approximation.", "lab_check": "We know of no measured barrier or rate that is surely this defect's, so these values are unchecked.", "cell": {"atoms": "In48 Ga12 Zn12 O102", "side_Å": 13.16, "film's_density_g/cm³": 6.37}, "site": "cell 1, site 143, an O that was chosen beside its cell's widest void", "charges": [{"charge": "0", "start": {"it_is": "a triplet O₂ molecule", "bonds": ["O–O at 1.222 Å"], "its_anions": [{"atom": "O", "its_metals_(and_how_many_O_each_has)": "In at 2.49 Å (5 O)", "Bader_charge_e": -0.1, "spin": 0.87}, {"atom": "O", "its_metals_(and_how_many_O_each_has)": "none", "Bader_charge_e": -0.14, "spin": 0.8}]}, "other_charges'_lowest_forms,_with_electrons_at_the_conduction_edge": {"−1": {"away_Å": 0.2, "over_this_start,_with_that_move_but_no_barrier_eV": {"r²SCAN": -0.39, "HSE06": -0.63, "DD-PBE0": -0.97, "HISS": -1.12}}, "−2": {"away_Å": 2.2, "over_this_start,_with_that_move_but_no_barrier_eV": {"r²SCAN": -0.72, "HSE06": -1.23, "DD-PBE0": -1.9, "HISS": -2.35}}}, "search": "12 relaxations at neighbouring places, 4 NEBs and 6 saddles, some of which may be the same", "hops": "None with a converged saddle, and its charge and spin kept all the way, was found within about 3.5 eV, which doesn't show that there is none.", "notes": ["In r²SCAN, HSE06, DD-PBE0 and HISS, another charge's lowest form lies under this one, so it may sooner change its charge in a film that has free electrons. Doing so in place may take more."]}], "note_on_the_runs": "A run of rough relaxations has up to four, with the time of all and the steps of the longest.", "run_times": ["rough r²SCAN relaxations of a search, in our DFT code, 3 runs (176 atoms): 1,050 to 1,367 s each on 8 vCPUs (AMD EPYC).", "rough r²SCAN bands, with their saddles and descents, in our DFT code, 4 runs (176 atoms): 277 to 13,423 s each on 8 vCPUs (AMD EPYC, Intel Xeon)."]}